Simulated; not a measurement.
{"formula": "Cs6VP4", "space_group": "P6_3mc", "property": "Bader charges", "method": {"name": "r²SCAN+rVV10, with Bader's analysis of the density", "program": "our DFT code", "known_error": "In our tests on over 100 crystals, our DFT code's and VASP's mean charges of an element differed by 0.01 e in the median, and by about 0.3 e at most, in perchlorates, where our DFT code's match a calculation with all the electrons."}, "notes": ["A Bader charge is not an oxidation state: in a salt it's usually smaller, and in an alloy it also counts how the atoms share the space.", "Our own script averages the atoms' charges, and gives any maximum of the density on a bond between two like atoms of a non-metal or metalloid to those atoms.", "Electrons between the atoms, as in an electride, count as an atom's unless the density has a maximum there."], "caution": "The crystal's structure or ground state is in some doubt; see the notes after the results.", "values": {"mean_charges_e": {"Cs": 0.7, "V": 1.29, "P": -1.37}, "mean_basin_volumes_Å3": {"Cs": 39.6, "V": 11.3, "P": 39.7}}, "structure": {"cell": {"a": 10.584, "c": 8.681}, "sites": [["Cs", "6c", 0.1439, 0.8561, 0], ["Cs", "6c", 0.4628, 0.5372, 0.3112], ["V", "2b", "1/3", "2/3", 0.7116], ["P", "2b", "1/3", "2/3", 0.9717], ["P", "6c", 0.2151, 0.7849, 0.6283]], "relaxed_in": "r²SCAN+rVV10", "starting_structure": "a guess, made by putting other elements into a known structure and scaling its cell"}, "ground_state": {"method": "r²SCAN+rVV10", "program": "our DFT code", "energy_above_hull_meV_per_atom": 15, "magnetic_order": "ferromagnetic", "kind_of_order_is_decided_in_this_method": false}, "notes_on_the_results": {"notes": ["The basins leave out 3% of the cell, where the density is under 0.001 electrons per bohr³.", "The remaining notes are on the crystal's structure and ground state.", "The magnetic order is undecided, since the lowest states are too close to rank with confidence. DFT often gives a metal weak moments that the real one lacks, so this one's may not be real.", "The ground state's Fermi level lies about 0.5 eV below a gap of about 0.4 eV, with 2 holes between them for every 22 atoms."]}, "run_times": {"this_property": ["Our DFT code, r²SCAN+rVV10 single point with Bader charges (22 atoms, 6×6×6 k-mesh, spin-polarised): 93 s on 16 vCPUs (AMD EPYC)."]}}